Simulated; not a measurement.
{"series": "Adsorption of GaMe3 on amorphous Al₂O₃", "what_changes": "how the surface is ended", "about": "These values are gathered from the members' own records, and the series may have further members that aren't given here. A pair of members is compared in the methods that have both. The methods disagree on it if two put it in opposite orders, each by more than any stated margin, and it's otherwise too close to tell if one is within that margin. Signs are counted likewise. A percentage is null where the mean size is within the margin. Agreement between methods doesn't show that they're right.", "quantities": [{"quantity": "adsorption energy, in eV", "methods_and_checks": ["Plane-wave PAW DFT, with one adsorbate in a periodic slab's cell. A learned potential proposed the poses, r²SCAN+rVV10 relaxed the best, and the other functionals took its lowest structure, which they relaxed again on metals and left as it was elsewhere, so another form may be lower in them. Each value is for the lowest structure found in which the adsorbate stays whole, counted from the clean slab and the free adsorbate, and is negative for binding. A member that reacted in every start, or in effect in its lowest structure, is missing. Reactions weren't searched for and no barrier was calculated, so a member with no remark on a lower product may be only metastable too. Members can also differ in their cell, as each one's coverage shows, and unlike surfaces in their slab's thickness and in how fully they're ended."], "members": [{"member": "bare amorphous Al₂O₃", "note": "0.9 per nm²; Ga bonded to the surface's O at 1.91 Å, with 1 Ga–C bond much stretched; the search also met a lower product of a reaction, at -2.38 eV in r²SCAN+rVV10; its class is unchecked against measurements; its own record has a doubt. ", "r²SCAN+rVV10": -1.92, "rev-vdW-DF2": -1.68, "RPBE-D3": -1.59, "HSE06-D3": -1.97, "ωB97M-V": -1.84}, {"member": "amorphous Al₂O₃ with 7.2 F per nm²", "note": "0.9 per nm²; C bonded to the surface's Al at 2.09 Å, with 1 Al–O bond of the slab opened; counted from a metastable form of the clean slab; the search also met a lower product of a reaction, at -1.15 eV in r²SCAN+rVV10; its class is unchecked against measurements", "r²SCAN+rVV10": -0.97, "rev-vdW-DF2": -0.82, "RPBE-D3": -0.77, "HSE06-D3": -0.96, "ωB97M-V": -0.95}, {"member": "amorphous Al₂O₃ with 7.2 OH per nm²", "note": "0.9 per nm²; Ga bonded to the surface's O at 2.06 Å, with 1 O–H bond of the slab opened; counted from a metastable form of the clean slab; its class is unchecked against measurements", "r²SCAN+rVV10": -1.35, "rev-vdW-DF2": -1.08, "RPBE-D3": -1.06, "HSE06-D3": -1.38, "ωB97M-V": -1.34}], "agreement": {"margin": 0.05, "all methods": {"on_each_member's_sign": {"agree": 3, "disagree": 0}, "on_each_pair's_order": {"agree": 3, "disagree": 0}}, "rev-vdW-DF2 against r²SCAN+rVV10": {"on_each_member's_sign": {"agree": 3, "disagree": 0}, "on_each_pair's_order": {"agree": 3, "disagree": 0}, "mean_difference": 0.22, "mean_absolute_difference_as_percent_of_the_mean_size": 15.6, "mean_absolute_difference_in_changes_between_members_as_percent_of_their_mean_size": 12.6}, "RPBE-D3 against r²SCAN+rVV10": {"on_each_member's_sign": {"agree": 3, "disagree": 0}, "on_each_pair's_order": {"agree": 3, "disagree": 0}, "mean_difference": 0.273, "mean_absolute_difference_as_percent_of_the_mean_size": 19.3, "mean_absolute_difference_in_changes_between_members_as_percent_of_their_mean_size": 13.7}, "HSE06-D3 against r²SCAN+rVV10": {"on_each_member's_sign": {"agree": 3, "disagree": 0}, "on_each_pair's_order": {"agree": 3, "disagree": 0}, "mean_difference": -0.0233, "mean_absolute_difference_as_percent_of_the_mean_size": 2.1, "mean_absolute_difference_in_changes_between_members_as_percent_of_their_mean_size": 6.3}, "ωB97M-V against r²SCAN+rVV10": {"on_each_member's_sign": {"agree": 3, "disagree": 0}, "on_each_pair's_order": {"agree": 3, "disagree": 0}, "mean_difference": 0.0367, "mean_absolute_difference_as_percent_of_the_mean_size": 2.6, "mean_absolute_difference_in_changes_between_members_as_percent_of_their_mean_size": 7.4}}}]}